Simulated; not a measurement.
{"series": "Reactions at a model of a silanol, in a model with no Si–H (silica, as Si(OH)4), at its H–OSi(OH)3: exchange", "what_changes": "the molecule", "about": "These values are gathered from the members' own records, and the series may have further members that aren't given here. A pair of members is compared in the methods that have both. The methods disagree on it if two put it in opposite orders, each by more than any stated margin, and it's otherwise too close to tell if one is within that margin. Signs are counted likewise. A percentage is null where the mean size is within the margin. Agreement between methods doesn't show that they're right.", "quantities": [{"quantity": "the reaction's enthalpy at 298 K, in kJ/mol", "methods_and_checks": ["Single points in def2-TZVPD in PySCF, on ωB97X-D3(BJ) structures (or in a few cases ωB97X-V's) that the learned potential OrbMol-v2 proposed, with harmonic thermal terms. Each is one reaction of free molecules in the gas, which was listed by rule, and the pair may react faster in another way. Against measurements on small molecules, ωB97M-V missed three of our five marks. Its reaction enthalpies are off by 7 kJ/mol on average (8%) in 27 cases with no transition metal, which passed, and by 20 (24%) in 14 with one, which missed. Its 16 rates of abstraction are off threefold on average, which passed. Its 12 other rates are off twentyfold, and their changes between like cases by 106%, which missed. The worst are its only two of transition metals: Ti(NMe2)4 with NH3 is ten million times too slow, for no known reason, and Fe(CO)4 with H2, which changes spin, 20,000 times too fast. Its 20 activation energies are off by 7 kJ/mol (42%), which missed. In that order CCSD(T), which lacks that Ti case, is off by 6%, 16%, elevenfold, eightfold and 21%. Four more cases have no calculated rate. Nearly all the rates are of silanes and germanes, and none is of Mo, W, Ru, Rh or Ir, nor of an exchange between centres, a silylation, an addition to an oxo or a transfer of O. The second reactant is a small molecule that stands for one site of a surface, and its other groups only cap the bonds that would go on into the solid. It's free in the gas, so it lacks the solid's stiffness, crowding and neighbouring sites, and a cap that bends round and binds can set a value or a trend. Each molecule is taken as a monomer, though some dimerise, as many of Al's do. No site's model was checked against a measurement on a surface. So a small difference between two sites may be chance."], "members": [{"member": "CoCp(CO)2 + Si(OH)4 → Co(OSi(OH)3)(CO)2 + CpH (Cp is cyclopentadienyl, C5H5) (Co(OSi(OH)3)(CO)2 as a triplet)", "note": "In the product the new group has bent back and binds the metal again (Co–O 2.26 Å, order 0.17), which lowers its enthalpy and entropy. A surface may not allow that, unless it's by a neighbouring group of the site itself. Its own record has other doubts.", "ωB97M-V": 79.0, "PW6B95-D3(BJ)": 91.5, "PBE0-D3(BJ)": 94.8, "r²SCAN-D4": 134.0}, {"member": "CoCp2 + Si(OH)4 → Co(OSi(OH)3)Cp + CpH (Cp is cyclopentadienyl, C5H5) (Co(OSi(OH)3)Cp as a quartet)", "note": "In the product the new group has bent back and binds the metal again (Co–O 2.21 Å, order 0.22), which lowers its enthalpy and entropy. A surface may not allow that, unless it's by a neighbouring group of the site itself. Its own record has other doubts.", "ωB97M-V": 52.8, "PW6B95-D3(BJ)": 65.8, "PBE0-D3(BJ)": 58.6, "r²SCAN-D4": 104.3}, {"member": "Mo(MeCp)(CO)2(NO) + Si(OH)4 → Mo(OSi(OH)3)(CO)2(NO) + MeCpH (MeCp is methylcyclopentadienyl, C6H7)", "note": "In the product the new group has bent back and binds the metal again (Mo–O 2.27 Å, order 0.24), which lowers its enthalpy and entropy. A surface may not allow that, unless it's by a neighbouring group of the site itself. Its own record has other doubts.", "ωB97M-V": 112.8, "PW6B95-D3(BJ)": 110.0, "PBE0-D3(BJ)": 111.0, "r²SCAN-D4": 98.4}, {"member": "MoH2Cp2 + Si(OH)4 → MoH2(OSi(OH)3)Cp + CpH (Cp is cyclopentadienyl, C5H5)", "note": "Its own record has doubts.", "ωB97M-V": 137.0, "PW6B95-D3(BJ)": 145.0, "PBE0-D3(BJ)": 144.5, "r²SCAN-D4": 127.8}, {"member": "Ru(C2H5)Cp(CO)2 + Si(OH)4 → Ru(OSi(OH)3)(C2H5)(CO)2 + CpH (Cp is cyclopentadienyl, C5H5)", "note": "In the product the new group has bent back and binds the metal again (Ru–O 2.19 Å, order 0.25), which lowers its enthalpy and entropy. A surface may not allow that, unless it's by a neighbouring group of the site itself. Its own record has other doubts.", "ωB97M-V": 131.3, "PW6B95-D3(BJ)": 126.9, "PBE0-D3(BJ)": 129.1, "r²SCAN-D4": 108.0}, {"member": "Ru(EtCp)(dmpd) + Si(OH)4 → Ru(OSi(OH)3)(EtCp) + Hdmpd (dmpd is 2,4-dimethylpentadienyl, C7H11) (EtCp is ethylcyclopentadienyl, C7H9)", "note": "In the product the new group has bent back and binds the metal again (Ru–O 2.21 Å, order 0.24), which lowers its enthalpy and entropy. A surface may not allow that, unless it's by a neighbouring group of the site itself. Its own record has other doubts.", "ωB97M-V": 142.0, "PW6B95-D3(BJ)": 140.0, "PBE0-D3(BJ)": 154.5, "r²SCAN-D4": 146.9}, {"member": "Ru(EtCp)(dmpd) + Si(OH)4 → Ru(OSi(OH)3)(dmpd) + EtCpH (dmpd is 2,4-dimethylpentadienyl, C7H11) (EtCp is ethylcyclopentadienyl, C7H9)", "note": "In the product the new group has bent back and binds the metal again (Ru–O 2.22 Å, order 0.22), which lowers its enthalpy and entropy. A surface may not allow that, unless it's by a neighbouring group of the site itself. Its own record has other doubts.", "ωB97M-V": 190.9, "PW6B95-D3(BJ)": 189.4, "PBE0-D3(BJ)": 191.9, "r²SCAN-D4": 173.5}, {"member": "Ru(cyclo[CHCHCHCHN])(EtCp) + Si(OH)4 → Ru(OSi(OH)3)(EtCp) + cyclo[CHCHCHCHNH] (EtCp is ethylcyclopentadienyl, C7H9)", "note": "In the product the new group has bent back and binds the metal again (Ru–O 2.21 Å, order 0.24), which lowers its enthalpy and entropy. A surface may not allow that, unless it's by a neighbouring group of the site itself.", "ωB97M-V": 130.2, "PW6B95-D3(BJ)": 129.0, "PBE0-D3(BJ)": 130.6, "r²SCAN-D4": 119.5}, {"member": "Ru(cyclo[CHCHCHCHN])(EtCp) + Si(OH)4 → Ru(cyclo[CHCHCHCHN])(OSi(OH)3) + EtCpH (EtCp is ethylcyclopentadienyl, C7H9)", "note": "In the product the new group has bent back and binds the metal again (Ru–O 2.19 Å, order 0.25), which lowers its enthalpy and entropy. A surface may not allow that, unless it's by a neighbouring group of the site itself.", "ωB97M-V": 232.0, "PW6B95-D3(BJ)": 233.8, "PBE0-D3(BJ)": 237.1, "r²SCAN-D4": 222.2}, {"member": "Ru(dmpd)2 + Si(OH)4 → Ru(OSi(OH)3)(dmpd) + Hdmpd (dmpd is 2,4-dimethylpentadienyl, C7H11)", "note": "In the product the new group has bent back and binds the metal again (Ru–O 2.22 Å, order 0.22), which lowers its enthalpy and entropy. A surface may not allow that, unless it's by a neighbouring group of the site itself. Its own record has other doubts.", "ωB97M-V": 114.1, "PW6B95-D3(BJ)": 111.5, "PBE0-D3(BJ)": 121.5, "r²SCAN-D4": 111.0}, {"member": "RuCp2 + Si(OH)4 → Ru(OSi(OH)3)Cp + CpH (Cp is cyclopentadienyl, C5H5)", "note": "In the product the new group has bent back and binds the metal again (Ru–O 2.20 Å, order 0.23), which lowers its enthalpy and entropy. A surface may not allow that, unless it's by a neighbouring group of the site itself.", "ωB97M-V": 228.1, "PW6B95-D3(BJ)": 231.8, "PBE0-D3(BJ)": 235.7, "r²SCAN-D4": 221.7}], "agreement": {"margin": 4.0, "all methods": {"on_each_member's_sign": {"agree": 11, "disagree": 0}, "on_each_pair's_order": {"agree": 43, "disagree": 7, "too_close_to_tell": 5}}, "PW6B95-D3(BJ) against ωB97M-V": {"on_each_member's_sign": {"agree": 11, "disagree": 0}, "on_each_pair's_order": {"agree": 51, "disagree": 1, "too_close_to_tell": 3}, "mean_difference": 2.23, "mean_absolute_difference_as_percent_of_the_mean_size": 3.5, "mean_absolute_difference_in_changes_between_members_as_percent_of_their_mean_size": 10.9}, "PBE0-D3(BJ) against ωB97M-V": {"on_each_member's_sign": {"agree": 11, "disagree": 0}, "on_each_pair's_order": {"agree": 52, "disagree": 0, "too_close_to_tell": 3}, "mean_difference": 5.37, "mean_absolute_difference_as_percent_of_the_mean_size": 4.3, "mean_absolute_difference_in_changes_between_members_as_percent_of_their_mean_size": 10.3}, "r²SCAN-D4 against ωB97M-V": {"on_each_member's_sign": {"agree": 11, "disagree": 0}, "on_each_pair's_order": {"agree": 44, "disagree": 6, "too_close_to_tell": 5}, "mean_difference": 1.55, "mean_absolute_difference_as_percent_of_the_mean_size": 13.3, "mean_absolute_difference_in_changes_between_members_as_percent_of_their_mean_size": 41.6}}}, {"quantity": "the enthalpy of the fastest path's highest saddle over the free reactants at 298 K, in kJ/mol", "methods_and_checks": ["Single points in def2-TZVPD in PySCF, on ωB97X-D3(BJ) structures (or in a few cases ωB97X-V's) that the learned potential OrbMol-v2 proposed, with harmonic thermal terms. Each is one reaction of free molecules in the gas, which was listed by rule, and the pair may react faster in another way. Against measurements on small molecules, ωB97M-V missed three of our five marks. Its reaction enthalpies are off by 7 kJ/mol on average (8%) in 27 cases with no transition metal, which passed, and by 20 (24%) in 14 with one, which missed. Its 16 rates of abstraction are off threefold on average, which passed. Its 12 other rates are off twentyfold, and their changes between like cases by 106%, which missed. The worst are its only two of transition metals: Ti(NMe2)4 with NH3 is ten million times too slow, for no known reason, and Fe(CO)4 with H2, which changes spin, 20,000 times too fast. Its 20 activation energies are off by 7 kJ/mol (42%), which missed. In that order CCSD(T), which lacks that Ti case, is off by 6%, 16%, elevenfold, eightfold and 21%. Four more cases have no calculated rate. Nearly all the rates are of silanes and germanes, and none is of Mo, W, Ru, Rh or Ir, nor of an exchange between centres, a silylation, an addition to an oxo or a transfer of O. The second reactant is a small molecule that stands for one site of a surface, and its other groups only cap the bonds that would go on into the solid. It's free in the gas, so it lacks the solid's stiffness, crowding and neighbouring sites, and a cap that bends round and binds can set a value or a trend. Each molecule is taken as a monomer, though some dimerise, as many of Al's do. No site's model was checked against a measurement on a surface. So a small difference between two sites may be chance."], "members": [{"member": "CoCp(CO)2 + Si(OH)4 → Co(OSi(OH)3)(CO)2 + CpH (Cp is cyclopentadienyl, C5H5) (Co(OSi(OH)3)(CO)2 as a triplet)", "note": "Its own record has doubts.", "ωB97M-V": 77.9, "PW6B95-D3(BJ)": 92.0, "PBE0-D3(BJ)": 80.7, "r²SCAN-D4": 115.4}, {"member": "CoCp2 + Si(OH)4 → Co(OSi(OH)3)Cp + CpH (Cp is cyclopentadienyl, C5H5) (Co(OSi(OH)3)Cp as a quartet)", "note": "Its own record has doubts.", "ωB97M-V": 50.3, "PW6B95-D3(BJ)": 61.9, "PBE0-D3(BJ)": 40.9, "r²SCAN-D4": 76.7}, {"member": "Mo(MeCp)(CO)2(NO) + Si(OH)4 → Mo(OSi(OH)3)(CO)2(NO) + MeCpH (MeCp is methylcyclopentadienyl, C6H7)", "note": "The highest saddle is also held by another of the model's groups (Mo–O 2.33 Å, order 0.29). Unless that is a neighbouring group of the site itself, a surface may not offer it, so the saddle may lie too low. Its own record has other doubts.", "ωB97M-V": 108.3, "PW6B95-D3(BJ)": 108.1, "PBE0-D3(BJ)": 98.3, "r²SCAN-D4": 81.4}, {"member": "MoH2Cp2 + Si(OH)4 → MoH2(OSi(OH)3)Cp + CpH (Cp is cyclopentadienyl, C5H5)", "note": "Its own record has doubts.", "ωB97M-V": 158.8, "PW6B95-D3(BJ)": 155.2, "PBE0-D3(BJ)": 141.6, "r²SCAN-D4": 121.1}, {"member": "Ru(C2H5)Cp(CO)2 + Si(OH)4 → Ru(OSi(OH)3)(C2H5)(CO)2 + CpH (Cp is cyclopentadienyl, C5H5)", "note": "The highest saddle is also held by another of the model's groups (Ru–O 2.23 Å, order 0.28). Unless that is a neighbouring group of the site itself, a surface may not offer it, so the saddle may lie too low. Its own record has other doubts.", "ωB97M-V": 118.6, "PW6B95-D3(BJ)": 117.0, "PBE0-D3(BJ)": 107.0, "r²SCAN-D4": 84.9}, {"member": "Ru(EtCp)(dmpd) + Si(OH)4 → Ru(OSi(OH)3)(EtCp) + Hdmpd (dmpd is 2,4-dimethylpentadienyl, C7H11) (EtCp is ethylcyclopentadienyl, C7H9)", "note": "Its own record has doubts.", "ωB97M-V": 68.1, "PW6B95-D3(BJ)": 65.4, "PBE0-D3(BJ)": 59.3, "r²SCAN-D4": 40.6}, {"member": "Ru(EtCp)(dmpd) + Si(OH)4 → Ru(OSi(OH)3)(dmpd) + EtCpH (dmpd is 2,4-dimethylpentadienyl, C7H11) (EtCp is ethylcyclopentadienyl, C7H9)", "note": "Its own record has doubts.", "ωB97M-V": 152.4, "PW6B95-D3(BJ)": 149.8, "PBE0-D3(BJ)": 137.1, "r²SCAN-D4": 113.5}, {"member": "Ru(cyclo[CHCHCHCHN])(EtCp) + Si(OH)4 → Ru(OSi(OH)3)(EtCp) + cyclo[CHCHCHCHNH] (EtCp is ethylcyclopentadienyl, C7H9)", "ωB97M-V": 86.5, "PW6B95-D3(BJ)": 87.3, "PBE0-D3(BJ)": 80.8, "r²SCAN-D4": 65.6}, {"member": "Ru(cyclo[CHCHCHCHN])(EtCp) + Si(OH)4 → Ru(cyclo[CHCHCHCHN])(OSi(OH)3) + EtCpH (EtCp is ethylcyclopentadienyl, C7H9)", "ωB97M-V": 176.3, "PW6B95-D3(BJ)": 177.3, "PBE0-D3(BJ)": 161.5, "r²SCAN-D4": 138.2}, {"member": "Ru(dmpd)2 + Si(OH)4 → Ru(OSi(OH)3)(dmpd) + Hdmpd (dmpd is 2,4-dimethylpentadienyl, C7H11)", "note": "Its own record has doubts.", "ωB97M-V": 56.6, "PW6B95-D3(BJ)": 54.4, "PBE0-D3(BJ)": 47.0, "r²SCAN-D4": 28.9}, {"member": "RuCp2 + Si(OH)4 → Ru(OSi(OH)3)Cp + CpH (Cp is cyclopentadienyl, C5H5)", "ωB97M-V": 190.0, "PW6B95-D3(BJ)": 188.8, "PBE0-D3(BJ)": 179.2, "r²SCAN-D4": 157.0}], "agreement": {"margin": 4.0, "all methods": {"on_each_member's_sign": {"agree": 11, "disagree": 0}, "on_each_pair's_order": {"agree": 47, "disagree": 6, "too_close_to_tell": 2}}, "PW6B95-D3(BJ) against ωB97M-V": {"on_each_member's_sign": {"agree": 11, "disagree": 0}, "on_each_pair's_order": {"agree": 52, "disagree": 2, "too_close_to_tell": 1}, "mean_difference": 1.22, "mean_absolute_difference_as_percent_of_the_mean_size": 3.3, "mean_absolute_difference_in_changes_between_members_as_percent_of_their_mean_size": 10.1}, "PBE0-D3(BJ) against ωB97M-V": {"on_each_member's_sign": {"agree": 11, "disagree": 0}, "on_each_pair's_order": {"agree": 54, "disagree": 0, "too_close_to_tell": 1}, "mean_difference": -10.0, "mean_absolute_difference_as_percent_of_the_mean_size": 9.3, "mean_absolute_difference_in_changes_between_members_as_percent_of_their_mean_size": 9.9}, "r²SCAN-D4 against ωB97M-V": {"on_each_member's_sign": {"agree": 11, "disagree": 0}, "on_each_pair's_order": {"agree": 47, "disagree": 6, "too_close_to_tell": 2}, "mean_difference": -20.0, "mean_absolute_difference_as_percent_of_the_mean_size": 28.0, "mean_absolute_difference_in_changes_between_members_as_percent_of_their_mean_size": 43.5}}}]}